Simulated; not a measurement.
{"formula": "Fr2KNbTe4", "space_group": "I-42m", "property": "effective masses", "method": {"name": "r²SCAN+rVV10 without spin–orbit coupling or phonons, as the bare bands' conductivity masses, averaged over each edge's carriers at 300 K", "program": "The DFT code and BoltzTraP2 26.3.1", "known_error": "In our tests against HSE06 with spin–orbit coupling, r²SCAN's mean masses were 8% off for the electrons of 12 semiconductors and 13% off for the holes of nine, which were mostly too light."}, "notes": ["A carrier's mass is the harmonic mean over directions.", "The distance to the next band is the least at one k-point, among the states within 0.1 eV of the edge.", "Spin–orbit coupling on its heavy atoms can change the masses markedly.", "Spin–orbit coupling splits a degenerate valence top, and can make the holes' density-of-states mass lighter.", "Coordinates of k are in the reciprocal axes of the conventional cell.", "The remaining notes are on the crystal's structure and ground state.", "Nearly all the compounds of Fr from which the hull is built are copies of like elements' compounds, so a missing competing phase is likelier than usual.", "The gap in r²SCAN+rVV10 is typically 20 to 30% too narrow, by our tests.", "With spin–orbit coupling a gap in r²SCAN+rVV10 is usually too narrow, so it needn't be nearer the real one than the gap without."], "structure": {"cell": {"a": 9.275, "c": 8.414}, "sites": [["Fr", "4c", 0, 0.5, 0], ["K", "2a", 0, 0, 0], ["Nb", "2b", 0, 0, 0.5], ["Te", "8i", 0.1631, 0.1631, 0.3181]], "relaxed_in": "r²SCAN+rVV10", "starting_structure": "a guess, made by putting other elements into another crystal's structure, with its cell estimated from like compounds, by learned potentials and a fit to DFT's volumes"}, "values": {"electron_mass_mₑ": 0.91, "electron_masses_by_direction_mₑ": {"in the ab plane": 0.87, "along c": 1.0}, "electron_density_of_states_mass_mₑ": 0.96, "effective_density_of_conduction_states_at_300_K_per_cm3": 2.4e+19, "conduction_bottom_at": "zone-boundary point k = (1, 0, 0)", "distance_to_the_next_conduction_band_eV": 0.03, "hole_mass_mₑ": 1.2, "hole_masses_by_direction_mₑ": {"in the ab plane": 0.99, "along c": 1.7}, "hole_density_of_states_mass_mₑ": 1.9, "effective_density_of_valence_states_at_300_K_per_cm3": 6.8e+19, "valence_top_at": "zone-boundary point k = (1, 0, 0)", "distance_to_the_next_valence_band_eV": 0.0}, "ground_state": {"method": "r²SCAN+rVV10", "program": "dft", "energy_above_hull_meV_per_atom": 5, "magnetic_order": "none"}, "notes_on_the_results": {"notes": ["Two bands meet at the valence top, to within 5 meV."]}, "run_times": {"this_property": ["r²SCAN+rVV10 single point with band energies, 2 runs (8 atoms, 3×3×3 k-mesh): 63 s (bands at 27 k-points) and 82 s (bands at 45 k-points) on 4 vCPUs (Intel Xeon).", "r²SCAN+rVV10 single point with band energies, 4 runs (8 atoms, 3×3×3 k-mesh): from 15 s (bands at 117 k-points) to 78 s (bands at 320 k-points) on 16 vCPUs, summing to 2.3 min.", "BoltzTraP2, band interpolation and Boltzmann transport (8 atoms, 5 bands, 293 irreducible k-points): 8 s on 4 vCPUs (AMD EPYC).", "Together these used 48 vCPU-minutes."]}}